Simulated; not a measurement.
{"formula": "La2CuGa7", "space_group": "P4mm", "property": "orbital make-up of the electronic states", "method": {"name": "r²SCAN, with Löwdin's projections of the states", "program": "our DFT code", "known_error": "In our tests on 61 crystals, our DFT code and VASP agreed within 0.05 eV on a centre and 1 point on a share nine times in ten, but another choice of orbitals often changes a share by 10 to 60% of itself, and typically moves a centre by 0.1 eV, or by 0.3 for an early metal's d and 0.7 for a metal's p."}, "notes": ["Our DFT code projects the states on free atoms' orbitals, made orthogonal by Löwdin's method, and our own script averages over energy, so counts and shares are approximate.", "A shell's centre is the mean energy of the middle 80% of its filled states, over all its element's atoms, and its marks are the means around their 10% and 90% points. Its count includes its share of the bonds, so a formally empty shell has one too.", "Energies are from the Fermi level, and states are counted down to −12 eV, or −17 for La 5d, Ga 4s and Ga 4p. A shell may have gaps between its marks, so its centre is a mean and needn't be a level. Weight in a distant band can pull a mark far out, and the centre too.", "Densities of states are of both spins, and are converged to about 5%, except beside narrow peaks and in dips. Those at the Fermi level are averaged over about 0.1 eV, so beside a steep edge they take in its tail.", "The rest of the states lies in shells that aren't named, such as most elements' outer s, or in no orbital, as between the atoms. Most metals' empty p shells aren't projected on, so their neighbours' counts and shares take in part of that weight.", "The d shell of La is wide enough to take in part of the neighbours' states, so its weight in the filled states and at the Fermi level can be too high.", "The f shell of La is empty in the free atom, so its count is mixed in from other states, and its weight in the filled states and at the Fermi level depends much on the projection."], "structure": {"cell": {"a": 4.359, "c": 10.37}, "sites": [["La", "1a", 0, 0, 0], ["La", "1b", 0.5, 0.5, 0.4919], ["Cu", "1a", 0, 0, 0.3653], ["Ga", "1a", 0, 0, 0.5972], ["Ga", "1b", 0.5, 0.5, 0.113], ["Ga", "1b", 0.5, 0.5, 0.8746], ["Ga", "2c", 0.5, 0, 0.2525], ["Ga", "2c", 0.5, 0, 0.7409]], "relaxed_in": "r²SCAN", "starting_structure": "a guess, made by putting other elements into another crystal's structure, and relaxing or resizing it with learned potentials"}, "values": {"filled_shells": {"La 5d": {"electrons_per_atom": 2.1, "centre_eV": -2.73, "lower_mark_eV": -7.5, "upper_mark_eV": -0.6}, "La 4f": {"electrons_per_atom": 0.2, "centre_eV": -1.6, "lower_mark_eV": -4.9, "upper_mark_eV": -0.2}, "Cu 3d": {"electrons_per_atom": 9.7, "centre_eV": -3.59, "lower_mark_eV": -4.2, "upper_mark_eV": -2.7}, "Ga 4s": {"electrons_per_atom": 1.0, "centre_eV": -6.74, "lower_mark_eV": -10.0, "upper_mark_eV": -2.3}, "Ga 4p": {"electrons_per_atom": 2.1, "centre_eV": -3.56, "lower_mark_eV": -8.3, "upper_mark_eV": -1.0}}, "states_at_the_fermi_level_per_eV_per_atom": 0.23, "mean_states_per_eV_per_atom_in_ranges_from_the_fermi_level": {"−1.5 to 0 eV": 0.33, "−0.3 to 0 eV": 0.27, "0 to 0.3 eV": 0.27, "0 to 1.5 eV": 0.5}, "shares_at_the_fermi_level_percent": {"Ga 4p": 47, "La 5d": 25, "Ga 4s": 12, "La 4f": 8, "Cu 3d": 4, "the rest": 4}, "states_at_the_fermi_level_per_eV_per_atom_of_its_element": {"La 5d": 0.29, "La 4f": 0.097, "Cu 3d": 0.088, "Ga 4s": 0.041, "Ga 4p": 0.16}}, "ground_state": {"method": "r²SCAN", "program": "our DFT code", "energy_above_hull_meV_per_atom": 0, "magnetic_order": "none"}, "notes_on_the_results": {"notes": ["Within 1.5 eV of the Fermi level the density of states, per eV and atom and averaged over about 0.1 eV, is highest (1.01) at the upper end of that range. Within 1.5 eV of the Fermi level it is lowest (0.21) at +0.05 eV."]}, "run_times": {"this_property": ["Our DFT code, r²SCAN single point with density of states (10 atoms, 256 k-points, 1,575-point k-mesh for the density of states): 32 s on 16 vCPUs (AMD EPYC)."]}}